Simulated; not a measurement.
{"property": "nucleation of a metal on a surface: a small cluster, flat against heaped", "metal": "Rh", "atoms": 2, "substrate": "Ag(111)", "series": ["Rh clusters on Ag(111), by the number of atoms", "Clusters of 2 atoms on Ag(111), by the metal", "Clusters of 2 Rh atoms, by the substrate"], "slab": "The slab was cut from the bulk crystal, and its lowest 32 atoms are held. Its cell has 64 atoms.", "method": "Plane-wave PAW DFT, with a dipole correction, a 3×3 k-mesh and 0.15 eV of Gaussian smearing, from which the energies are extrapolated to none. r²SCAN+rVV10 (cutoff 450 eV) chose the structures. RPBE (420 eV) and PBEsol (420 eV) relaxed those again wherever they give a value, with no wider search. Each of these has its own lattice constant. In the DFT code each final energy had a search for lower electronic states with collinear spins, which doesn't try every magnetic order. There is no spin–orbit, zero-point or thermal term, and no vibrations were calculated. The free atom is in each method's lowest state, which needn't be the real atom's.", "search": "The learned potentials PET-MAD-S v1.6.0 and PET-OMat-S v1.0.0 (with D3) relaxed 200 random, grown and altered starts, and any that split or came within 4.3 Å of its periodic image was dropped. r²SCAN+rVV10 at 450 eV on a 2×2 k-mesh shifted off Γ began to relax 6 of their low structures, and went on with 4, of which 2 had the full settings. A potential also chose some of the relaxations' steps, but every structure here ends on DFT's own forces (at most 0.06 eV/Å, or 0.08 in the other relaxed methods).", "definitions": "A cluster is heaped if an atom sits on top of others, or stands over 1.2 Å above one and clearly further from the slab, so an upright one counts. Any other is called flat, and can be tilted, puckered or even three-dimensional. Either may be a saddle. One under which a bond of the slab has parted counts apart, as reacted. Reactions, alloying and defects weren't searched for. But for their difference, the energies are of the lower of flat and heaped, and a positive binding is a gain.", "known_errors": "This method missed our own marks against measurements. In r²SCAN+rVV10, dimers' binding on metals had a median error of 47% (0.09 eV; always guessing the measured median gives 34%), too strong in 6 of 14, with the right sign in 10 of 11 changes over 0.1 eV. Lone atoms' binding, nearly all on metals, had a median error of 26% (0.53 eV; always guessing the measured median gives 15%), too strong in 21 of 26, with the right sign in 48 of 62 changes over 0.1 eV. Whether the flat cluster of six is the lower gave the observed wetting in 50 of 59 pairs, and wrongly said 'wets' in 9 and 'does not wet' in 0, while guessing that metals alone are wetted gets 50. No nitride, silica or passivated face was among these. A search of twice the effort from another seed, on 25 random pairs of this sort, ended over 0.1 eV lower for 8 of 129 structures and as much higher for 1 (by at most 1.2 eV, or 11% of that one's binding against free atoms). It found 6 forms that the first hadn't, and missed 3. With a denser mesh (and a metal one layer thicker) or a wider sheet, the binding per atom of 12 clusters of four against free atoms moved by at most 0.09 eV (2%). Heaped less flat moved by at most 0.11 eV (10% of its mean size), but for one case whose new search missed the lowest heap, by 2.0 eV.", "energies_eV": {"binding per atom, against lone adatoms": {"r²SCAN+rVV10": 0.68, "RPBE": 0.65, "PBEsol": 0.72}, "binding of the last atom, against a lone adatom": {"r²SCAN+rVV10": 1.35, "RPBE": 1.29, "PBEsol": 1.43}, "energy per atom over the bulk metal": {"r²SCAN+rVV10": 2.33, "RPBE": 2.09, "PBEsol": 2.56}, "binding per atom, against free atoms": {"r²SCAN+rVV10": 3.46, "RPBE": 2.9, "PBEsol": 4.12}}, "agreement_on_the_sign": {"binding per atom, against lone adatoms": "all 3 methods agree"}, "forms_not_found": {"heaped": "The potentials' search gave no heaped structure, so DFT tried none."}, "structures_in_r²SCAN+rVV10": {"surface_cell_ang": [[11.53, 0.0], [5.77, 9.99]], "flat": {"shape": "a line", "raised_atoms": 0, "distances_between_neighbours_ang": [2.34], "each_atom's_nearest_in_the_slab_ang": ["Ag 2.67, Ag 2.67, Ag 2.78", "Ag 2.67, Ag 2.67, Ag 2.77"], "heights_over_the_clean_slab's_highest_atom_but_H_ang": [2.04, 2.04], "largest_move_of_a_slab_atom_but_H_ang": 0.19, "bader_charge_e": -0.1, "atoms'_Hirshfeld_moments_muB": [1.4, 1.4], "moment_of_the_cell_muB": 2.7, "work_function_eV": 4.28, "binding_within_the_cluster_lifted_off_and_frozen_eV": 2.37, "binding_of_that_frozen_cluster_to_the_slab_eV": 4.54, "distance_to_its_periodic_image_ang": 9.2, "atoms_from_its_middle_ang": ["Rh 1.17 0.02 0.00", "Rh -1.17 -0.02 0.00"], "nearest_slab_atoms_ang": ["Ag 1.46 1.72 -2.03", "Ag 0.01 -0.96 -2.20", "Ag -1.42 1.71 -2.02", "Ag -2.87 -0.86 -2.01", "Ag 2.89 -0.86 -2.00"]}}, "lone_adatom": {"binding_against_the_free_atom_eV": {"r²SCAN+rVV10": 2.78, "RPBE": 2.25, "PBEsol": 3.4}, "in_r²SCAN+rVV10": {"each_atom's_nearest_in_the_slab_ang": ["Ag 2.63, Ag 2.64, Ag 2.64"], "heights_over_the_clean_slab's_highest_atom_but_H_ang": [1.96], "largest_move_of_a_slab_atom_but_H_ang": 0.08, "bader_charge_e": -0.04, "atoms'_Hirshfeld_moments_muB": [1.3], "moment_of_the_cell_muB": 1.3, "work_function_eV": 4.35}}, "free_atom's_unpaired_electrons": {"r²SCAN+rVV10": 3.0, "RPBE": 3.0, "PBEsol": 3.0}, "bulk_metal_cohesive_energy_eV": {"r²SCAN+rVV10": 5.79, "RPBE": 4.99, "PBEsol": 6.68}, "clean_slab_in_r²SCAN+rVV10": {"work_function_eV": 4.53}, "run_times": ["search for a cluster's structures on the learned potential PET-MAD-S v1.6.0, 2 runs (65 to 66 atoms): 191 to 347 s each on 8 vCPUs (AMD EPYC).", "search for a cluster's structures on the learned potential PET-OMat-S v1.0.0, 2 runs (65 to 66 atoms): 65 to 150 s each on 8 vCPUs (AMD EPYC).", "r²SCAN+rVV10 points of a first look at a cluster (first steps chosen on PET-MAD-S v1.6.0, corrected to them), in the DFT code, 5 runs (65 to 66 atoms): 323 to 1,536 s each on 8 vCPUs (AMD EPYC, Intel Xeon).", "r²SCAN+rVV10 points of a first look at a cluster (first steps chosen on PET-OMat-S v1.0.0, corrected to them), in the DFT code, 8 runs (65 to 66 atoms): 242 to 949 s each on 8 vCPUs (AMD EPYC, Intel Xeon).", "r²SCAN+rVV10 points that relax a cluster (first steps chosen on PET-MAD-S v1.6.0, corrected to them), in the DFT code (66 atoms): 614 s on 8 vCPUs (Intel Xeon).", "r²SCAN+rVV10 points that relax a cluster, with the search for lower states (first steps chosen on PET-OMat-S v1.0.0, corrected to them), in the DFT code, 3 runs (65 to 66 atoms): 767 to 2,997 s each on 16 vCPUs (AMD EPYC, Intel Xeon).", "r²SCAN+rVV10 points that relax a cluster, with the search for lower states (first steps chosen on PET-MAD-S v1.6.0, corrected to them), in the DFT code (66 atoms): 761 s on 16 vCPUs (Intel Xeon).", "RPBE points that relax a cluster, with the search for lower states (first steps chosen on PET-OMat-S v1.0.0, corrected to them), in the DFT code, 2 runs (65 to 66 atoms): 483 to 635 s each on 16 vCPUs (AMD EPYC, Intel Xeon).", "PBEsol points that relax a cluster, with the search for lower states (first steps chosen on PET-OMat-S v1.0.0, corrected to them), in the DFT code, 2 runs (65 to 66 atoms): 227 to 1,156 s each on 16 vCPUs (AMD EPYC, Intel Xeon).", "r²SCAN+rVV10 single points of a cluster lifted off its slab, with the search for lower states, in the DFT code (2 atoms): 229 s on 8 vCPUs (AMD EPYC).", "r²SCAN+rVV10 relaxation of a bulk metal in the DFT code, 2 runs (1 atoms): 8 to 9 s each on 8 vCPUs (AMD EPYC).", "r²SCAN+rVV10 relaxation of a clean slab (64 atoms): 332 s on 16 vCPUs (AMD EPYC).", "test of whether clusters break a slab's bonds, on the learned potential PET-MAD-S v1.6.0 (68 atoms): 266 s on 4 vCPUs (AMD EPYC).", "test of whether clusters break a slab's bonds, on the learned potential PET-OMat-S v1.0.0 (68 atoms): 159 s on 4 vCPUs (AMD EPYC).", "r²SCAN+rVV10 points that relax a cluster (first steps chosen on PET-OMat-S v1.0.0, corrected to them), in the DFT code (65 atoms): 336 s on 8 vCPUs (AMD EPYC).", "RPBE relaxation of a bulk metal in the DFT code, 2 runs (1 atoms): 8 s each on 8 vCPUs (AMD EPYC).", "RPBE relaxation of a clean slab, 2 runs (64 atoms): 20 to 197 s each on 16 vCPUs (AMD EPYC).", "PBEsol relaxation of a bulk metal in the DFT code, 2 runs (1 atoms): 8 s each on 8 vCPUs (AMD EPYC).", "PBEsol relaxation of a clean slab, 2 runs (64 atoms): 19 to 202 s each on 16 vCPUs (AMD EPYC).", "r²SCAN+rVV10 single point of a clean slab, with the search for lower states, in the DFT code (64 atoms): 331 s on 16 vCPUs (AMD EPYC).", "r²SCAN+rVV10 states of a free atom in the DFT code (1 atoms): 35 s on 8 vCPUs (AMD EPYC).", "RPBE single point of a clean slab, with the search for lower states, in the DFT code (64 atoms): 211 s on 16 vCPUs (AMD EPYC).", "RPBE states of a free atom in the DFT code (1 atoms): 13 s on 8 vCPUs (AMD EPYC).", "PBEsol single point of a clean slab, with the search for lower states, in the DFT code (64 atoms): 175 s on 16 vCPUs (AMD EPYC).", "PBEsol states of a free atom in the DFT code (1 atoms): 15 s on 8 vCPUs (AMD EPYC)."]}